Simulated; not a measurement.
{"formula": "Ru4O3F9", "space_group": "P1", "property": "magnetic ground state among collinear orders", "method": {"name": "r²SCAN", "program": "dft", "known_error": "On insulators without a U in our tests, it told rightly whether a magnet has a net moment or is an antiferromagnet in 124 of 135, missed measured ordered moments by 0.4 μB on average, and gave an order to 9 of 22 that really have none. Its competing phases and elements may have used any of our builds. Put on one zero, their energies agreed within 0.13 meV per atom in nine of ten, but about one magnetic run in fifty ended in another state."}, "notes": ["The moments are spins alone, and a site's is that within a sphere whose radius is about 0.4 of its atom's shortest bond. That holds only a third to three quarters of a 4d or 5d ion's spin.", "A label such as Ru1 counts that element's sites, in the structure's order."], "caution": "Some of these results are doubtful; see the notes after them.", "structure": {"cell": {"a": 4.93, "b": 5.384, "c": 16.608, "alpha": 85, "beta": 82.44, "gamma": 62.34}, "sites": [["Ru", "1a", 0, 0, 0], ["Ru", "1a", 0.0874, 0.1104, 0.6209], ["Ru", "1a", 0.2337, 0.2479, 0.2539], ["Ru", "1a", 0.3261, 0.3604, 0.8781], ["Ru", "1a", 0.4703, 0.5125, 0.5101], ["Ru", "1a", 0.6412, 0.6067, 0.1315], ["Ru", "1a", 0.7375, 0.7243, 0.7562], ["Ru", "1a", 0.8259, 0.8917, 0.3761], ["O", "1a", 0.1529, 0.8071, 0.5637], ["O", "1a", 0.1897, 0.2117, 0.9687], ["O", "1a", 0.4494, 0.0946, 0.3451], ["O", "1a", 0.6999, 0.3201, 0.5929], ["O", "1a", 0.9478, 0.5966, 0.8431], ["O", "1a", 1.0173, 0.4009, 0.1625], ["F", "1a", 0.0165, 1.0072, 0.2764], ["F", "1a", 0.0682, 0.4244, 0.6867], ["F", "1a", 0.2041, 0.846, 0.1014], ["F", "1a", 0.2488, 0.2731, 0.5261], ["F", "1a", 0.2635, 0.659, 0.4062], ["F", "1a", 0.3261, 0.6656, 0.941], ["F", "1a", 0.3735, 0.0385, 0.8145], ["F", "1a", 0.4492, 0.4898, 0.2308], ["F", "1a", 0.5194, 0.4902, 0.7775], ["F", "1a", 0.5215, 0.8827, 0.6545], ["F", "1a", 0.585, 0.9435, 0.1872], ["F", "1a", 0.6531, 0.3046, 0.0663], ["F", "1a", 0.6933, 0.7443, 0.4811], ["F", "1a", 0.7731, 0.1255, 0.9014], ["F", "1a", 0.7781, 0.7615, 0.0292], ["F", "1a", 0.8035, 0.2059, 0.4366], ["F", "1a", 0.8841, 0.5536, 0.3204], ["F", "1a", 0.9441, 0.9699, 0.725]], "relaxed_in": "r²SCAN", "starting_structure": "a guess, made by putting other elements into another crystal's structure, and relaxing or resizing it with learned potentials"}, "values": {"magnetic_order": "antiferromagnetic", "kind_of_order_is_decided_in_this_method": true, "net_moment_μB_per_formula_unit": 0.0, "site_moments_μB": {"Ru1": [0.72, -0.72], "Ru2": [0.87, -0.87], "Ru3": [0.12, -0.12], "Ru5": [0.05, -0.05], "Ru6": [0.76, -0.76], "Ru7": [0.71, -0.71], "Ru8": [0.77, -0.77], "O1": [0.19, -0.19], "O2": [0.25, -0.25], "O3": [0.25, -0.25], "O4": [0.22, -0.22], "O5": [0.28, -0.28], "O6": [0.26, -0.26], "F5": [0.04, -0.04]}, "list_of_orders": [{"order": "the ground state's order (spins opposed in all of the Ru1–Ru6 pairs at 3.67 Å, all of the Ru2–Ru7 pairs at 3.73 Å, all of the Ru1–Ru6 pairs at 3.75 Å and all of the Ru2–Ru8 pairs at 4.82 Å)", "energy_meV_per_magnetic_atom": -7.8}, {"order": "spins opposed in none of the Ru1–Ru6 pairs at 3.67 Å, all of the Ru2–Ru7 pairs at 3.73 Å, none of the Ru1–Ru6 pairs at 3.75 Å and all of the Ru2–Ru8 pairs at 4.82 Å", "energy_meV_per_magnetic_atom": -2.7}, {"order": "spins opposed in none of the Ru1–Ru6 pairs at 3.67 Å, none of the Ru2–Ru7 pairs at 3.73 Å, none of the Ru1–Ru6 pairs at 3.75 Å and all of the Ru2–Ru8 pairs at 4.82 Å", "energy_meV_per_magnetic_atom": -1.7}, {"order": "parallel spins", "energy_meV_per_magnetic_atom": 0}]}, "ground_state": {"method": "r²SCAN", "program": "dft", "energy_above_hull_meV_per_atom": 4}, "notes_on_the_results": {"notes": ["By their coarse meshes of k-points, the list's energies can be several meV off.", "Spins are opposed in all of the Ru1–Ru6 pairs at 3.67 Å and in all of the Ru2–Ru7 pairs at 3.73 Å.", "This is the lowest state found from 59 collinear starts. The list's distances and energies, per magnetic atom, are from rougher runs with fewer k-points, on one structure close to the final one. With the two compared states relaxed and with the full k-points, this state lies 7.4 meV per magnetic atom below parallel spins. The list leaves out further states, from +20 up. The atoms that count as magnetic here are 5/8 of the Ru.", "Without a U, the gap in r²SCAN of a compound with moments on an open d shell can be several times too narrow.", "The ground state leaves out spin–orbit coupling, which is strong on Ru, and can change or remove the moments, and with them the order and any gap."]}}